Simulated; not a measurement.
{"reaction": "ScH2Cl + H2 → ScH3 + HCl", "what": "Hydrogenolysis in the gas: one H of H2 takes the place of Cl on Sc, and that leaves with the other.", "about": "One reaction of two uncharged molecules in the gas. The first is a precursor for atomic layer or chemical vapour deposition, a fragment of one or the product of its earlier exchanges, and the other a co-reactant, etchant, by-product or radical that it may meet. Such reactions run where doses overlap, and are only analogues of those on a surface. The reaction was listed by rule, so the same pair may react faster in another way, and its molecules may never have been made. Each is taken as a monomer, though some, such as BH3 and many of Al's, dimerise. Formulas show which atoms are joined, and no multiple bonds.", "method": {"program": "PySCF 2.15.1, in Gaussian basis sets with density fitting. Elements beyond Kr have scalar-relativistic core potentials, and lighter ones no relativity.", "search": "The learned potential OrbMol-v2 searched each molecule's shapes, conformers and spins. It sought the path from random guesses with the bonds half made, and by drawing the free molecules together, and followed each saddle down on both sides. Isomers of one complex are taken to interconvert freely.", "structures": "The lowest few forms of each molecule and the lowest path's saddles were relaxed in ωB97X-D3(BJ), in def2-TZVP with def2-SVP on C and H. So were that path's intermediates, and the reactants' complex and the deepest one where the potential binds them by over 34 kJ/mol, in one whole spin. That functional also gave the harmonic vibrations (by finite differences), the dipoles, the Mayer bond orders and the Hirshfeld charges, whose free atoms are spherical, spin-restricted Hartree–Fock ones.", "energies": "Single points on those structures in def2-TZVPD, with no counterpoise correction. ωB97M-V is the main method, and each molecule has the spin that is lowest in it. Open shells are unrestricted, and so is a singlet saddle, pair's complex or molecule with a partly filled d shell, where ωB97X-D3(BJ) finds that lower. Those states were tested for stability only in that functional, from which the others start. The d⁰ molecules of Cr, Ru and Os were tested too, unless a doubt says otherwise, but are taken as open shells only where all four functionals prefer that by 8 kJ/mol or more, since exact exchange favours it. Other singlet molecules are restricted and untested. r²SCAN has no exact exchange, and usually puts barriers too low. Spin–orbit coupling is left out, but for the levels of free O, OH and halogen atoms, which are from separate first-order PBE0 runs in our DFT code.", "CCSD(T)": "On restricted Hartree–Fock orbitals with a frozen core, in def2-TZVPP, plus MP2's change on going to def2-QZVPP. It isn't extrapolated to a complete basis. Transition metals' outer s and p shells, and the d shells of Ga to Br and In to I, are correlated in these valence bases with no counterpoise correction, which overbinds their saddles and complexes (by up to 26 kJ/mol, or 39%, in a few tests in MP2).", "thermal_terms": "Ideal gases at 1 bar, of rigid rotors with unscaled harmonic vibrations, each in one conformer. The entropy of modes under about 100 cm⁻¹ is damped by Grimme's formula. All the methods share these terms.", "rates": "Transition-state theory from the free reactants over each saddle, with Eckart's tunnelling. That is in series with their meeting, as hard spheres 5 Å across, and with the products' parting, by detailed balance with such a meeting (or for a single product, with its falling apart at kT/h). They're forward rates, in the limit of high pressure, with any complex in a steady state. An error of 10 kJ/mol changes one eightfold at 300 °C. The shared entropies' error can be tenfold too, and isn't in the spread."}, "known_errors": ["Against measurements on small molecules, ωB97M-V missed three of our five marks. Its reaction enthalpies are off by 7 kJ/mol on average (8%) in 27 cases with no transition metal, which passed, and by 20 (24%) in 14 with one, which missed. Its 16 rates of abstraction are off threefold on average, which passed. Its 12 other rates are off twentyfold, and their changes between like cases by 106%, which missed. The worst are its only two of transition metals: Ti(NMe2)4 with NH3 is ten million times too slow, for no known reason, and Fe(CO)4 with H2, which changes spin, 20,000 times too fast. Its 20 activation energies are off by 7 kJ/mol (42%), which missed. In that order CCSD(T), which lacks that Ti case, is off by 6%, 16%, elevenfold, eightfold and 21%. Four more cases have no calculated rate. Nearly all the rates are of silanes and germanes, and none is of Mo, W, Ru, Rh or Ir, nor of an exchange between centres, a silylation, an addition to an oxo or a transfer of O.", "In 47 random cases with a rate, most of them small, a separate search from other random starts gave one over ten times higher in 1 (2%), by 300,000 times, and over ten times lower in 2.", "DFT refines only the potential's lowest saddle for a stage, unless that fails. "], "molecules": {"ScH2Cl": {"spin": "singlet", "reacting_bonds": ["Sc–Cl 2.29 Å, order 1.01"], "charges_e": ["Sc +0.72"], "dipole_D": 0.85, "symmetry_number": 2}, "H2": {"spin": "singlet", "reacting_bonds": ["H–H 0.76 Å, order 1.00"], "dipole_D": 0.0, "symmetry_number": 2}, "ScH3": {"spin": "singlet", "reacting_bonds": ["Sc–H 1.82 Å, order 0.96"], "charges_e": ["Sc +0.73"], "dipole_D": 0.05, "symmetry_number": 6}, "HCl": {"spin": "singlet", "reacting_bonds": ["H–Cl 1.28 Å, order 0.99"], "dipole_D": 1.26, "symmetry_number": 1}}, "reaction_enthalpy_at_298_K_kJ_mol": {"ωB97M-V": 215.5, "PW6B95-D3(BJ)": 223.5, "PBE0-D3(BJ)": 219.3, "r²SCAN-D4": 230.2, "CCSD(T)": 223.6, "range": "14.7 kJ/mol, 7% of their mean size", "signs": "agree"}, "of_which_zero_point_kJ_mol": -0.1, "reaction_entropy_at_298_K_J_mol_K": 9.2, "ωB97M-V_reaction_free_energy_at_1_bar_kJ_mol": {"100 °C": 212.2, "200 °C": 211.5, "300 °C": 211.0, "400 °C": 210.5}, "paths": [{"whole_spin": "singlet", "tries": 64, "path": "The lowest found. A lower one may exist.", "stages": [{"no_barrier": "On the potential the free products can fall together into the reactants' complex with no barrier. ωB97X-D3(BJ) single points at 25 places on that approach, from +0 to -254 kJ/mol over those molecules in their lowest spins, show none over 4 kJ/mol, though one between two of them wouldn't show, and that functional and basis tend to bind more than ωB97M-V does."}]}], "rates": {"no_saddle": "The methods enter only by the reaction's free energy, so their agreement says nothing of the rate's error.", "°C": [100, 200, 300, 400], "log10_rate_constant_cm3_per_molecule_and_s": {"ωB97M-V": [-39.0, -32.6, -28.4, -25.5], "PW6B95-D3(BJ)": [-40.1, -33.5, -29.2, -26.1], "PBE0-D3(BJ)": [-39.5, -33.0, -28.8, -25.8], "r²SCAN-D4": [-41.1, -34.2, -29.8, -26.7], "CCSD(T)": [-40.1, -33.5, -29.2, -26.1], "range": [2.1, 1.6, 1.4, 1.2]}, "ωB97M-V_log10_chance_per_collision": [-30.2, -23.9, -19.7, -16.8], "ωB97M-V_limited_at_300_°C_by": "the products' parting, so this is only a ceiling, and the need to line up can make the real rate far lower"}, "run_times": ["search over shapes, conformers and spins, with the learned potential OrbMol-v2, 4 runs (2 to 4 atoms): 10 to 17 s each on 4 vCPUs (AMD EPYC, Intel Xeon).", "ωB97X-D3(BJ) relaxations and vibrations, and single points in four functionals, in PySCF, 4 runs (2 to 4 atoms): 8 to 90 s each on 4 vCPUs (AMD EPYC).", "search for a reaction's path, with the learned potential OrbMol-v2 (6 atoms): 113 s on 16 vCPUs (Intel Xeon).", "ωB97X-D3(BJ) single points along a path, in PySCF (6 atoms): 71 s on 4 vCPUs (AMD EPYC).", "CCSD(T) in a triple-zeta basis, and MP2 in that and a quadruple-zeta one, in PySCF, 4 runs (2 to 4 atoms): 4 to 147 s each on 4 vCPUs (AMD EPYC)."]}